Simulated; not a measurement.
{"material": "Pm-3m MgAg(111) on R-3m Sr₂NBr(0001)", "family": "metals on semiconductors and insulators", "design": {"substrate": "Sr2NBr", "film": "MgAg", "fit": 1}, "method": "One abrupt interface between two stoichiometric slabs in vacuum, at 0 K, with the film strained to the substrate. Indices are on the axes of each space group's standard setting. Each crystal was relaxed beforehand in r²SCAN+rVV10 in VASP. The learned potential PET-MAD ranked its faces and endings, and with D3 chose the arrangement, and but for magnetic metals and some other magnets set the film's thinning and inner displacements and each slab's far face, which DFT holds as they are. r²SCAN+rVV10 in our DFT code (PAW, 480 eV, dipole correction) relaxed up to 6 Å on each side of the interface, and the same atoms of each slab alone, for up to three pairs of endings. The values are those of the pair with the highest work of separation less the cost of its two cuts, which is the potential's less what the bare slabs gain in DFT. Band edges are those of the unstrained bulk crystals in HSE06, plus any spin–orbit shift from r²SCAN in VASP, lined up by the atoms' potentials in each slab's middle, and followed to the interface along any field there.", "check_against_measurements": {"summary": "The barriers were compared with published measurements on 249 pairs, whatever face was measured and with a pair's two barriers related by its measured gap, and were 0.45 eV off for electrons and 0.53 for holes (root mean square), with the largest misses on wide gaps. Their differences between two substrates under one metal beat predicting none, though for electrons only narrowly without the gaps of over 5 eV, but those between two metals on one substrate didn't: they were 0.44 eV off against 0.38, though 70% of those measured at 0.2 eV or more had the right sign. The works were compared with those of 62 pairs, mostly from liquid drops on ceramics or glass and then raised by 28% (the median by which the solid metals' calculated surface energies exceed their liquids' measured surface tensions), and were 0.76 J/m² too high on average, most of all on nitrides, SiC and diamond, and their differences were worse than predicting none (1.04 against 0.54 J/m²). The dipole is unchecked. Where two metals' barriers were calculated to differ by 0.65 eV or more, the measured difference was typically a third of that, so a ranking of metals is the calculation's, and may not hold in real contacts. The 25 electron barriers that were calculated at 0.6 eV or less, with 1.5 eV or more for holes, were 0.5 eV too low on average. About a fifth of the library was added after this comparison: most of its magnets, ordered alloys and semimetals, every crystal of over 24 atoms, and those with Pr, Nd or a noble gas. Eleven electron barriers with those metals, seven of them Cr's, were then 0.77 eV off, or 0.43 without Cr on BN, which was 2.2 eV too low. Three more were stopped unfinished.", "properties": {"electron barrier": {"bar": "missed, with an error in a change of substrate of 0.63 eV, against a bar of 0.40 and 1.31 for predicting no change", "least_change_taken_as_resolved": "0.65 eV"}, "hole barrier": {"bar": "missed, with an error in a change of substrate of 0.80 eV, against a bar of 0.40 and 1.71 for predicting no change", "least_change_taken_as_resolved": "0.8 eV"}}, "failed": {"a barrier's change between two metals on one substrate": "an error of 0.44 eV, against a bar of 0.40 and 0.38 for predicting no change", "work of separation": "an error in a change of 1.04 J/m², against a bar of 0.45 and 0.54 for predicting no change"}}, "known_limit": "Against measurements of liquid metals on crystals with a gap, this method's works of separation did worse than predicting no change. They are those of ideal, clean faces, and can be many times the measured ones, above all on diamond, SiC and nitrides. Our DFT code often warns that a k-mesh, which is shifted off Γ, lacks the crystal's symmetry. For 107 bulk crystals with that warning, the HSE06 gaps were within 0.1 eV of VASP's. Its effect on the slabs is untested.", "warnings": ["Nothing tests how far the two crystals would react in time, or whether this interface could be grown. Other faces, endings or oxygen contents can give very different values."], "caution": "Some of these results are doubtful; see the notes after them.", "substrate": {"formula": "Sr2NBr", "space_group": "R-3m", "lattice_lengths_A": [3.923, 3.923, 21.849], "face": "(0001)", "cells_in_the_ending": 2, "outer_planes_before_relaxing": "Br, Sr₂ at 2.3 Å", "on_the_relaxed_bare_face": "each element's outermost atom lies at a depth of 0.0 Å for Br, 2.1 Å for Sr and 3.4 Å for N", "hse06_gap_eV": 2.88, "r2scan_rvv10_gap_without_spin_orbit_coupling_eV": 2.2, "spin_orbit_coupling_included": true, "bare_ionisation_energy_eV": 5.75, "bare_electron_affinity_eV": 2.87}, "film": {"formula": "MgAg", "space_group": "Pm-3m", "lattice_lengths_A": [3.286, 3.286, 3.286], "face": "(111)", "cells_in_the_ending": 1, "outer_planes_before_relaxing": "Mg, Ag at 0.9 Å, Mg at 1.9 Å, Ag at 2.8 Å", "on_the_relaxed_bare_face": "each element's outermost atom lies at a depth of 0.0 Å for Mg and 1.0 Å for Ag", "note": "The lattice lengths are the unstrained crystal's, and the bare levels the strained film's.", "bare_work_function_eV": 3.39}, "fit": "3 cells of MgAg(111) on 4 of Sr₂NBr(0001), with [11-2] along [1-210], in 53.3 Å² and 90 atoms; the film is strained by −2.5% and −2.5% in the plane and +1.5% along its normal", "values": {"electron_barrier_eV": 0.91, "hole_barrier_eV": 1.97, "work_of_separation_J_per_m2": 0.42, "shortest_distance_across_A": 2.61, "interface_dipole_eV": -0.38}, "standard_errors": {}, "definitions": {"electron_barrier_eV": "The substrate's conduction edge less the Fermi level.", "hole_barrier_eV": "The Fermi level less the substrate's valence edge.", "work_of_separation_J_per_m2": "The energy to part the interface into two relaxed slabs, with the film still strained.", "shortest_distance_across_A": "The shortest distance between an atom of the substrate and one of the film.", "interface_dipole_eV": "How far joining raises the film's levels against the substrate's, from where a common vacuum level puts them."}, "search": ["the learned potential PET-MAD, with D3's dispersion, relaxed 32 placings of 2 pairs of endings, and has a work of separation of 0.38 J/m² for this one", "Sr₂NBr(0001) is made neutral by a partly filled outer plane, and ends, before relaxing and in 2 cells of its face, in Br, Sr₂ at 2.3 Å", "MgAg ends, before relaxing and in one cell of its face, in Mg, Ag at 0.9 Å, Mg at 1.9 Å, Ag at 2.8 Å"], "other_endings": ["in the same DFT with MgAg ending in Ag, Mg at 0.9 Å, Ag at 1.9 Å, Mg at 2.8 Å, which ranks 0.03 J/m² behind: electron barrier 1.22 eV, hole barrier 1.66 eV, dipole −0.19 eV and work of separation 0.40 J/m², with a bare work function of 3.90 eV for MgAg and Mg–Br nearest across (its joined cell's furthest atom, of Ag, moved 0.30 Å)"], "bonding": "shortest distance across 2.61 Å (Mg–Br, the film's atom first); contacts within 1.17 times their covalent radii and 0.7 Å of both atoms' shortest: Mg–Br 3.8 per nm² at 2.61–2.62 Å", "structure": {"cell_A": [[-7.846, 0.0, 0.0], [3.923, -6.795, 0.0], [0.0, 0.0, 50.4]], "symbols": "Br Sr Sr N N Sr Sr Br Br Sr Sr N N Sr Sr Br Br Sr Sr N N Sr Sr Br Br Sr Sr N N Sr Sr Br Br Sr Sr N N Sr Sr Br Br Sr Sr N N Sr Sr Br Ag Mg Ag Mg Ag Mg Ag Mg Ag Mg Ag Mg Ag Mg Ag Mg Ag Mg Ag Mg Ag Mg Ag Mg Ag Mg Ag Mg Ag Mg Ag Mg Ag Mg Ag Mg Ag Mg Ag Mg Ag Mg", "substrate_atoms": 48, "positions_from_the_learned_potential_A": [[-0.05, -2.29, 7.24], [-1.92, -3.37, 9.41], [1.9, -3.43, 9.33], [-1.98, -1.14, 10.75], [-3.91, -4.52, 10.7], [-3.94, -2.28, 12.03], [0.02, -2.26, 12.05], [-5.88, -3.4, 14.35], [-1.96, -3.4, 14.35], [-1.96, -1.13, 16.66], [-3.92, -4.53, 16.66], [-0.0, -2.26, 17.99], [-3.92, -2.26, 17.99], [-1.96, -3.4, 19.32], [-5.88, -3.4, 19.32], [-3.92, -4.53, 21.63], [-1.96, -1.13, 21.63], [-0.01, -2.27, 23.9], [-3.92, -2.27, 23.91], [-5.88, -3.39, 25.26], [-1.99, -3.41, 25.26], [-0.01, -4.51, 26.6], [-3.94, -4.56, 26.59], [0.11, -2.18, 28.71], [1.91, -5.69, 7.24], [0.05, -6.77, 9.41], [-0.06, -0.03, 9.33], [-0.02, -4.54, 10.75], [-5.87, -1.12, 10.7], [-1.98, -5.67, 12.03], [1.98, -5.65, 12.05], [-7.85, -0.0, 14.35], [-3.92, -0.0, 14.35], [-0.0, -4.53, 16.66], [-5.88, -1.13, 16.66], [1.96, -5.66, 17.99], [-1.96, -5.66, 17.99], [-3.92, -0.0, 19.32], [-7.85, -0.0, 19.32], [-5.88, -1.13, 21.63], [-0.0, -4.53, 21.63], [1.96, -5.67, 23.91], [-1.96, -5.66, 23.9], [-7.84, -0.0, 25.24], [-3.93, -0.0, 25.24], [-1.93, -1.13, 26.57], [-5.88, -1.14, 26.53], [1.88, -5.71, 28.7], [-0.03, -4.34, 43.16], [-2.64, -4.34, 42.45], [-1.33, -2.07, 41.62], [-0.03, -4.34, 40.48], [-2.64, -4.34, 39.57], [-1.33, -2.07, 38.66], [-0.03, -4.34, 37.68], [-2.64, -4.34, 36.72], [-1.34, -2.06, 35.76], [-0.03, -4.34, 34.87], [-2.64, -4.33, 33.82], [-1.33, -2.06, 32.87], [-0.05, -4.33, 32.11], [-2.62, -4.38, 30.88], [-3.95, -6.6, 43.16], [1.28, -6.6, 42.45], [-5.26, -4.33, 41.62], [-3.95, -6.6, 40.48], [1.28, -6.6, 39.57], [-5.26, -4.34, 38.66], [-3.95, -6.6, 37.68], [1.28, -6.6, 36.72], [-5.26, -4.33, 35.77], [-3.94, -6.59, 34.87], [1.29, -6.6, 33.84], [-5.27, -4.33, 32.87], [-3.94, -6.58, 32.1], [1.19, -6.64, 31.04], [-3.95, -2.07, 43.16], [-6.57, -2.07, 42.45], [-1.33, -6.6, 41.62], [-3.95, -2.07, 40.48], [-6.57, -2.07, 39.57], [-1.33, -6.6, 38.66], [-3.95, -2.07, 37.68], [-6.57, -2.07, 36.72], [-1.33, -6.6, 35.77], [-3.95, -2.08, 34.83], [-6.57, -2.08, 33.84], [-1.32, -6.63, 32.87], [-3.91, -2.14, 31.99], [-6.48, -2.01, 31.02]], "relaxed_positions_A": [[-0.05, -2.29, 7.24], [-1.92, -3.37, 9.41], [1.9, -3.43, 9.33], [-1.98, -1.14, 10.75], [-3.91, -4.52, 10.7], [-3.94, -2.28, 12.03], [0.02, -2.26, 12.05], [-5.88, -3.4, 14.35], [-1.96, -3.4, 14.35], [-1.96, -1.13, 16.66], [-3.92, -4.53, 16.66], [0.0, -2.26, 17.99], [-3.92, -2.26, 17.99], [-1.96, -3.4, 19.32], [-5.88, -3.4, 19.32], [-3.92, -4.53, 21.63], [-1.96, -1.13, 21.63], [0.0, -2.27, 23.93], [-3.92, -2.27, 23.93], [-5.87, -3.39, 25.26], [-1.97, -3.41, 25.25], [-0.0, -4.52, 26.6], [-3.94, -4.55, 26.6], [0.11, -2.21, 28.7], [1.91, -5.69, 7.24], [0.05, -6.77, 9.41], [-0.06, -0.03, 9.33], [-0.02, -4.54, 10.75], [-5.87, -1.12, 10.7], [-1.98, -5.67, 12.03], [1.98, -5.65, 12.05], [-7.85, 0.0, 14.35], [-3.92, 0.0, 14.35], [0.0, -4.53, 16.66], [-5.88, -1.13, 16.66], [1.96, -5.66, 17.99], [-1.96, -5.66, 17.99], [-3.92, 0.0, 19.32], [-7.85, 0.0, 19.32], [-5.88, -1.13, 21.63], [0.0, -4.53, 21.63], [1.96, -5.66, 23.93], [-1.96, -5.66, 23.92], [-7.83, -0.0, 25.25], [-3.92, -0.01, 25.24], [-1.94, -1.14, 26.59], [-5.87, -1.13, 26.56], [1.9, -5.71, 28.69], [-0.03, -4.32, 43.22], [-2.65, -4.32, 42.51], [-1.34, -2.05, 41.67], [-0.04, -4.32, 40.54], [-2.65, -4.32, 39.63], [-1.34, -2.05, 38.71], [-0.04, -4.32, 37.74], [-2.65, -4.32, 36.78], [-1.36, -2.05, 35.78], [-0.04, -4.32, 34.92], [-2.64, -4.35, 33.88], [-1.38, -2.06, 32.88], [-0.05, -4.34, 32.16], [-2.61, -4.39, 30.89], [-3.96, -6.58, 43.22], [1.27, -6.58, 42.51], [-5.27, -4.32, 41.67], [-3.96, -6.58, 40.54], [1.27, -6.58, 39.63], [-5.27, -4.32, 38.71], [-3.96, -6.58, 37.74], [1.27, -6.58, 36.78], [-5.27, -4.31, 35.78], [-3.96, -6.58, 34.92], [1.29, -6.57, 33.9], [-5.25, -4.31, 32.87], [-3.95, -6.59, 32.15], [1.24, -6.61, 31.05], [-3.96, -2.05, 43.22], [-6.57, -2.05, 42.51], [-1.34, -6.58, 41.67], [-3.96, -2.05, 40.54], [-6.57, -2.05, 39.63], [-1.34, -6.58, 38.71], [-3.96, -2.05, 37.74], [-6.57, -2.05, 36.78], [-1.34, -6.6, 35.77], [-3.95, -2.07, 34.82], [-6.6, -2.07, 33.9], [-1.32, -6.64, 32.84], [-3.93, -2.13, 31.89], [-6.56, -2.06, 31.04]], "largest_force_eV_per_A": 0.024}, "notes_on_the_results": {"warnings": ["Sr₂NBr's bare levels, and so the dipole, are those of its partly filled plane, and may be far from a real surface's. So may the line-up, where the crystals hardly bond."]}, "run_times": ["structure search with the learned potential PET-MAD and D3 (90 atoms): 140 s on 16 vCPUs (AMD EPYC).", "r²SCAN+rVV10 potentials and edges of a bulk crystal in our DFT code (4 atoms): 6 s on 16 vCPUs (Intel Xeon).", "HSE06 band edges of a bulk crystal in our DFT code (4 atoms): 7 s on 16 vCPUs (AMD EPYC).", "r²SCAN+rVV10 relaxation of a slab in our DFT code, 5 runs (42 to 90 atoms): 50 to 632 s each on 16 vCPUs (AMD EPYC).", "r²SCAN+rVV10 single point of a slab in our DFT code, 5 runs (42 to 90 atoms): 61 to 342 s each on 16 vCPUs (AMD EPYC)."]}